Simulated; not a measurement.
{"material": "amorphous Si₅₅Ta₃₉Y₆ oxide", "family": "silicate, aluminate and oxynitride glasses", "design": {"Al": 0, "Mg": 0, "Sr": 0, "La": 0, "Y": 6, "Sc": 0, "Ta": 39, "Ti": 0, "nitrogen": 0}, "nominal_atomic_percent": {"Si": 17.38, "Ta": 12.32, "Y": 1.9, "O": 68.4}, "method": "One small cell of this glass, which a learned potential quenched from the melt. r²SCAN in the DFT code relaxed the atoms without spin, in a cell whose volume the potential had set, and HSE06 was run on the result. A gap lies between a cell's highest filled and lowest empty levels at Γ, so tail and defect states count. The formation energy is from the elements' crystals and O₂ and N₂ molecules, with no correction. The quench is many orders of magnitude faster than any real melt's, and the glass has no hydrogen or pores, so a deposited film may be denser or lighter. This composition may crystallise or unmix when it is really melted.", "check_against_measurements": "None of these values has been checked against measurements.", "atoms_in_the_cell": {"O": 56, "Si": 14, "Ta": 10, "Y": 2}, "shows_crystalline_order": false, "formation_energy_ev_per_atom": -3.0, "r2scan_gap_ev": 4.089, "hse06_gap_ev": 5.226, "relaxation": {"converged": true, "steps": 10, "energy_change_ev": -0.239, "largest_force_left_ev_per_angstrom": 0.041}, "structure_from_the_learned_potential": {"cubic_cell_side_angstrom": 10.845, "positions_angstrom": {"O": [[8.513, 10.677, 7.897], [0.157, 0.48, 5.172], [2.942, 10.521, 5.951], [1.402, 2.43, 9.655], [10.025, 4.004, 9.348], [9.753, 2.079, 3.54], [0.598, 7.083, 1.962], [3.044, 4.021, 8.765], [8.277, 6.08, 5.167], [10.241, 7.235, 7.025], [4.595, 8.365, 2.876], [3.356, 8.775, 0.402], [8.533, 9.215, 0.281], [10.828, 9.673, 8.06], [3.176, 0.882, 0.248], [1.237, 3.22, 4.898], [1.146, 5.067, 0.312], [10.676, 0.06, 0.007], [6.271, 4.438, 4.89], [9.245, 7.733, 3.431], [1.089, 5.606, 8.092], [3.113, 6.353, 1.343], [5.415, 1.948, 9.205], [5.538, 10.16, 4.589], [3.897, 6.402, 7.641], [6.601, 2.9, 1.389], [4.376, 7.928, 5.502], [4.149, 3.408, 0.261], [1.955, 7.78, 6.664], [2.163, 10.776, 3.083], [8.33, 2.005, 9.336], [10.633, 2.206, 7.135], [3.071, 0.796, 8.325], [0.819, 8.534, 4.193], [6.114, 8.105, 0.062], [1.665, 4.92, 2.985], [8.503, 8.744, 5.789], [6.585, 10.312, 9.598], [7.197, 1.676, 6.624], [4.962, 4.111, 7.065], [4.71, 2.333, 5.129], [7.537, 4.404, 10.226], [8.907, 3.632, 5.567], [1.063, 5.718, 5.442], [3.508, 4.655, 4.886], [10.531, 9.502, 2.02], [9.29, 2.979, 0.79], [8.002, 8.165, 8.864], [5.346, 0.192, 7.102], [5.624, 5.847, 1.381], [6.705, 7.85, 4.168], [3.88, 9.044, 7.869], [8.182, 4.206, 3.149], [7.09, 1.522, 3.778], [8.559, 0.538, 1.677], [5.231, 5.235, 9.516]], "Si": [[5.294, 8.577, 4.326], [4.301, 4.973, 8.256], [10.7, 8.143, 2.929], [9.503, 10.308, 0.975], [7.269, 8.93, 10.131], [0.845, 6.587, 6.802], [1.637, 5.851, 1.676], [3.793, 10.588, 7.365], [1.906, 4.657, 4.559], [4.853, 3.936, 5.464], [8.757, 3.379, 10.174], [7.9, 4.577, 4.691], [8.202, 7.596, 4.668], [3.555, 7.779, 6.909]], "Ta": [[3.517, 2.093, 9.797], [10.422, 2.431, 5.305], [8.256, 2.382, 2.347], [1.552, 10.243, 4.693], [4.572, 7.603, 1.157], [6.071, 1.04, 5.232], [6.892, 0.965, 8.428], [1.047, 4.285, 9.459], [5.826, 4.337, 0.342], [9.25, 8.843, 7.562]], "Y": [[10.476, 0.872, 8.764], [1.893, 10.243, 0.97]]}}, "structure_relaxed_by_dft": {"cubic_cell_side_angstrom": 10.845, "positions_angstrom": {"O": [[8.456, 10.63, 7.848], [0.223, 0.467, 5.118], [2.953, 10.519, 6.005], [1.421, 2.459, 9.693], [10.034, 3.97, 9.336], [9.768, 2.099, 3.548], [0.587, 7.065, 1.98], [3.005, 4.071, 8.803], [8.276, 6.076, 5.179], [10.234, 7.248, 6.956], [4.565, 8.379, 2.876], [3.336, 8.788, 0.429], [8.564, 9.237, 0.26], [10.772, 9.638, 8.038], [3.154, 0.938, 0.328], [1.289, 3.251, 4.928], [1.153, 5.086, 0.294], [10.706, 0.049, 0.022], [6.336, 4.361, 4.966], [9.186, 7.687, 3.373], [1.06, 5.64, 8.071], [3.109, 6.377, 1.355], [5.395, 1.968, 9.186], [5.565, 10.147, 4.58], [3.863, 6.392, 7.607], [6.638, 2.968, 1.39], [4.348, 7.946, 5.488], [4.17, 3.398, 0.244], [1.947, 7.829, 6.67], [2.212, 10.652, 3.155], [8.313, 1.988, 9.324], [10.644, 2.102, 7.109], [3.13, 0.744, 8.42], [0.717, 8.514, 4.221], [6.115, 8.178, 0.111], [1.681, 4.903, 2.965], [8.458, 8.745, 5.738], [6.62, 10.352, 9.62], [7.199, 1.671, 6.593], [4.899, 4.089, 7.072], [4.701, 2.312, 5.143], [7.53, 4.413, 10.182], [9.035, 3.68, 5.574], [1.143, 5.76, 5.415], [3.569, 4.665, 4.842], [10.54, 9.486, 2.025], [9.277, 2.988, 0.766], [7.973, 8.165, 8.868], [5.359, 0.187, 7.117], [5.616, 5.858, 1.355], [6.664, 7.786, 4.136], [3.911, 9.021, 7.896], [8.202, 4.194, 3.174], [7.086, 1.576, 3.783], [8.586, 0.555, 1.681], [5.218, 5.254, 9.503]], "Si": [[5.291, 8.581, 4.322], [4.275, 4.981, 8.262], [10.653, 8.124, 2.927], [9.522, 10.317, 0.989], [7.28, 8.95, 10.144], [0.843, 6.614, 6.773], [1.64, 5.857, 1.666], [3.816, 10.57, 7.401], [1.965, 4.673, 4.539], [4.877, 3.911, 5.474], [8.735, 3.378, 10.14], [7.949, 4.559, 4.715], [8.176, 7.581, 4.642], [3.556, 7.791, 6.909]], "Ta": [[3.461, 2.113, 9.839], [10.477, 2.441, 5.294], [8.279, 2.408, 2.327], [1.56, 10.156, 4.754], [4.571, 7.627, 1.158], [6.087, 1.044, 5.205], [6.825, 0.981, 8.42], [1.04, 4.313, 9.439], [5.831, 4.35, 0.323], [9.188, 8.833, 7.535]], "Y": [[10.358, 0.805, 8.743], [1.883, 10.269, 1.014]]}}, "run_times": ["a learned potential's quench at 7 K/ps in LAMMPS, 4 melts to a run, 4 runs (399 to 402 atoms): 2,657 to 4,252 s each on 4 vCPUs (AMD EPYC, Intel Xeon).", "a learned potential's quench of 6 small cells in LAMMPS (82 atoms): 217 s on 4 vCPUs (AMD EPYC).", "r²SCAN relaxation, 6 runs (76 to 83 atoms): 39 to 100 s each on 16 vCPUs (AMD EPYC, Intel Xeon).", "r²SCAN single point, 6 runs (76 to 83 atoms): 6 to 15 s each on 16 vCPUs (AMD EPYC, Intel Xeon).", "HSE06 single point, 6 runs (76 to 83 atoms): 12 to 42 s each on 16 vCPUs (AMD EPYC)."]}